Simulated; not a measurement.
{"title": "Ordered monolayers of R–NH₂ (R = butyl) on bare ZrN(100)", "method": "Plane-wave PAW DFT in VASP 6.6.1, at 0 K with no vibrations. rev-vdW-DF2 relaxed the structures, and r²SCAN+rVV10, optB88-vdW and BEEF-vdW are single points on those. The three vdW-DFs use VASP's recommended PAW datasets at 500 eV, and r²SCAN+rVV10 harder ones at 600 eV. The single points have real-space projectors, a dipole correction and on a metal a finer mesh of k-points than the relaxations. Smearing is Gaussian, of 0.15 eV on a metal and otherwise 0.03, and energies are extrapolated to none. At each density, rigid molecules with extended chains were packed from random starts, the learned potential PET-MAD-S with D3 relaxed and varied the best of those, and DFT relaxed the lowest few. The free molecule is the lowest of up to four conformers, with its chain extended.", "known_errors": "This kind of calculation missed our marks against measured monolayers, each of which was compared at its measured density, or else at the one with the lowest energy per molecule. For 33 layers the change of work function was off by 0.5 to 0.6 eV (69 to 87%, by the functional), mostly too negative, which is about as poor as guessing one value. Only 8 of those were measured from a clean face, and there rev-vdW-DF2 was off by 0.4 eV (56%). The tilts of 22 were off by 23° (109%), mostly too large. The thicknesses of 13 were off by 18%, and the densities of 18 by 19%, both mostly too small. The energies are unchecked. A second, harder search of 55 random layers found a packing over 0.1 eV lower for 3 of them, by up to 0.3 eV (16%). It moved their changes of work function, which depend strongly on the packing, by about 0.14 eV (12%) on average, and by up to 1.6 eV. Finer k-points moved 16 layers' energies by at most 0.02 eV (0.3% on average). The layer is a perfect crystal with at most three molecules in its cell, on a flat face. So small a cell can space the heads unevenly, which overstates a layer's crowding. A real layer has disordered chains, domains and pinholes, and may rebuild the face, as thiolates do on Cu, Ag and Au by binding adatoms. The search started from the stated form of the head, with acidic protons free to move, so another form may be lower. No barrier to forming the layer, or to its falling apart, was calculated. The energies leave out the entropy that a gas loses on binding, and any solvent, so they don't by themselves say which density forms. ", "face": {"name": "bare ZrN(100)", "made": "The slab was cut from the bulk crystal, with 4 atomic layers. The lowest 2 are held at the bulk's places. It keeps the lattice constants of r²SCAN+rVV10, and was relaxed again in each layer's own cell.", "known_error": "This slab is thin: with four more planes, one layer's change of work function went from 0.13 to 0.28 eV, and the energy moved by at most 0.05 eV (4%)."}, "molecule": {"formula": "C₄H₁₁N", "smiles": "NCCCC", "R": "butyl"}, "equation": "R–NH₂ → RNH₂*", "notation": "* marks what is on the face, and a negative energy is downhill from the clean face and the gas. A tilt is from the face's normal, and the thickness runs from the clean face's highest atom to each molecule's highest, both other than H, and is averaged over the cell's molecules. The change of work function is that of the vacuum level over the face, against that under the slab.", "layers": [{"molecules_per_nm²": 4.77, "area_per_molecule_Å²": 21.0, "molecules_in_the_cell": 1, "k_points": "9×9", "energy_of_the_equation_per_molecule_eV": {"rev-vdW-DF2": -1.18, "r²SCAN+rVV10": -1.25, "optB88-vdW": -1.36, "BEEF-vdW": -0.93}, "energy_per_area_in_rev-vdW-DF2_eV_per_nm²": -5.6, "change_of_work_function_eV": {"r²SCAN+rVV10": -1.21}, "work_function_of_the_clean_slab_eV": {"rev-vdW-DF2": 2.73, "r²SCAN+rVV10": 2.28, "optB88-vdW": 2.71, "BEEF-vdW": 2.71}, "tilt_of_each_tail_degrees": [22], "thickness_Å": 7.0, "gauche_bonds_within_the_cell's_tails": 0, "each_molecule's_bonds_to_the_face_Å": ["N–Zr 2.45"], "packings_relaxed_with_the_potential": 53, "DFT's_other_packings_above_it_eV_per_molecule": [0.02, 0.05]}, {"molecules_per_nm²": 3.82, "area_per_molecule_Å²": 26.2, "molecules_in_the_cell": 2, "k_points": "4×9", "energy_of_the_equation_per_molecule_eV": {"rev-vdW-DF2": -1.22, "r²SCAN+rVV10": -1.31, "optB88-vdW": -1.39, "BEEF-vdW": -0.88}, "energy_per_area_in_rev-vdW-DF2_eV_per_nm²": -4.7, "change_of_work_function_eV": {"r²SCAN+rVV10": -1.12}, "work_function_of_the_clean_slab_eV": {"rev-vdW-DF2": 2.73, "r²SCAN+rVV10": 2.29, "optB88-vdW": 2.7, "BEEF-vdW": 2.7}, "tilt_of_each_tail_degrees": [27, 86], "thickness_Å": 5.3, "gauche_bonds_within_the_cell's_tails": 0, "each_molecule's_bonds_to_the_face_Å": ["N–Zr 2.46", "N–Zr 2.47"], "packings_relaxed_with_the_potential": 80, "DFT's_other_packings_above_it_eV_per_molecule": [0.01, 0.01]}, {"molecules_per_nm²": 3.18, "area_per_molecule_Å²": 31.4, "molecules_in_the_cell": 1, "k_points": "6×10", "energy_of_the_equation_per_molecule_eV": {"rev-vdW-DF2": -1.31, "r²SCAN+rVV10": -1.41, "optB88-vdW": -1.48, "BEEF-vdW": -0.96}, "energy_per_area_in_rev-vdW-DF2_eV_per_nm²": -4.2, "change_of_work_function_eV": {"r²SCAN+rVV10": -1.24}, "work_function_of_the_clean_slab_eV": {"rev-vdW-DF2": 2.73, "r²SCAN+rVV10": 2.28, "optB88-vdW": 2.7, "BEEF-vdW": 2.7}, "tilt_of_each_tail_degrees": [72], "thickness_Å": 4.4, "gauche_bonds_within_the_cell's_tails": 0, "each_molecule's_bonds_to_the_face_Å": ["N–Zr 2.46"], "packings_relaxed_with_the_potential": 59, "DFT's_other_packings_above_it_eV_per_molecule": [0.04]}], "between_the_densities": {"molecules_per_nm²_with_the_lowest_energy_per_molecule": {"rev-vdW-DF2": 3.18, "r²SCAN+rVV10": 3.18, "optB88-vdW": 3.18, "BEEF-vdW": 3.18}, "one_density_is_within_0.05_eV_of_the_lowest_in_every_method": true, "energy_of_each_added_molecule_eV": {"from 3.18 to 3.82 per nm²": {"rev-vdW-DF2": -0.8, "r²SCAN+rVV10": -0.8, "optB88-vdW": -0.9, "BEEF-vdW": -0.5}, "from 3.82 to 4.77 per nm²": {"rev-vdW-DF2": -1.0, "r²SCAN+rVV10": -1.0, "optB88-vdW": -1.2, "BEEF-vdW": -1.1}}, "note": "An added molecule's energy is a small difference between two layers, which magnifies their errors several times."}, "structure_of_one_layer": {"molecules_per_nm²": 4.77, "cell_Å": [[4.488, 0.898, 0.0], [-0.898, 4.488, 0.0], [0.0, 0.0, 36.0]], "atoms_Å": ["Zr -0.45 2.24 1.00 held", "N 1.80 2.69 1.00 held", "Zr 1.80 2.69 3.29 held", "N -0.45 2.24 3.29 held", "Zr -0.45 2.24 5.61", "N 1.80 2.69 5.60", "Zr 1.81 2.69 7.80", "N 2.25 0.45 7.93", "Zr 2.24 0.45 1.00 held", "N 0.00 0.00 1.00 held", "Zr 0.00 0.00 3.29 held", "N 2.24 0.45 3.29 held", "Zr 2.25 0.45 5.61", "N 0.00 -0.00 5.61", "Zr -0.00 0.00 7.87", "N -0.44 2.24 7.94", "N 4.77 0.96 10.30", "C 3.92 0.28 11.29", "C 4.62 0.01 12.62", "C 3.74 -0.73 13.63", "C 4.48 -1.07 14.93", "H 5.72 0.56 10.31", "H 4.89 1.96 10.54", "H 3.59 -0.68 10.84", "H 3.01 0.89 11.43", "H 5.53 -0.59 12.42", "H 4.97 0.97 13.05", "H 3.37 -1.66 13.17", "H 2.85 -0.11 13.86", "H 5.36 -1.71 14.73", "H 4.84 -0.15 15.43", "H 3.83 -1.60 15.64"]}, "run_times": ["rev-vdW-DF2 relaxation of a molecule in VASP, with the learned potential PET-MAD-S choosing the steps, 2 runs (16 atoms): 189 to 276 s each on 32 vCPUs (AMD EPYC).", "single points of a molecule in VASP, in rev-vdW-DF2, optB88-vdW, BEEF-vdW (16 atoms): 224 s on 32 vCPUs (AMD EPYC).", "single points of a molecule in VASP, in r²SCAN+rVV10 (16 atoms): 197 s on 32 vCPUs (Intel Xeon).", "search over packings with the learned potential PET-MAD-S and D3, 2 runs (32 to 40 atoms): 161 to 259 s each on 16 vCPUs (AMD EPYC).", "rev-vdW-DF2 relaxation in VASP, with the learned potential PET-MAD-S choosing the steps, 12 runs (16 to 40 atoms): 381 to 2,107 s each on 16 vCPUs (AMD EPYC, Intel Xeon).", "single points in VASP, in rev-vdW-DF2, optB88-vdW, BEEF-vdW, 6 runs (16 to 40 atoms): 903 to 3,137 s each on 16 vCPUs (AMD EPYC).", "single points in VASP, in r²SCAN+rVV10, 6 runs (16 to 72 atoms): 1,543 to 3,855 s each on 32 vCPUs (AMD EPYC, Intel Xeon).", "single points in VASP, in rev-vdW-DF2, with spin, 2 runs (32 to 40 atoms): 1,042 to 1,869 s each on 16 vCPUs (AMD EPYC).", "search over packings with the learned potential PET-MAD-S and D3 (72 atoms): 294 s on 32 vCPUs (Intel Xeon).", "rev-vdW-DF2 relaxation in VASP, with the learned potential PET-MAD-S choosing the steps, 3 runs (72 atoms): 959 to 1,205 s each on 32 vCPUs (AMD EPYC, Intel Xeon).", "single points in VASP, in rev-vdW-DF2, optB88-vdW, BEEF-vdW, 2 runs (72 atoms): 2,658 to 2,661 s each on 32 vCPUs (AMD EPYC, Intel Xeon).", "single points in VASP, in rev-vdW-DF2, with spin (72 atoms): 1,536 s on 32 vCPUs (AMD EPYC)."]}